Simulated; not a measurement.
{"series": "Diffusion of Ru along the Σ13 (510)[001] symmetric tilt boundary of metals", "what_changes": "the host", "about": "These values are gathered from the members' own records, and the series may have further members that aren't given here. A pair of members is compared in the methods that have both. The methods disagree on it if two put it in opposite orders, each by more than any stated margin, and it's otherwise too close to tell if one is within that margin. Signs are counted likewise. A percentage is null where the mean size is within the margin. Agreement between methods doesn't show that they're right.", "quantities": [{"quantity": "activation energy in the easiest direction, in eV", "methods_and_checks": ["r²SCAN forms and saddles in the DFT code, from a learned potential's search, with the other methods as single points on those structures, scaled to their own lattices. They're at 0 K, with one defect in a small periodic cell. Each activation energy counts from the lowest state in its own cell, so a boundary that binds the mover can have a higher one than the crystal and still carry more. H, B, C, N and O were made to travel only as interstitials. This sort missed its lab check, of activation energies in metals. Differences between guests in one metal were off by 0.41 eV, or 148% of their measured size. Differences between metals' self-diffusion were off by 0.50 eV, or 54% of their measured size. Most guests' measurements are of the triple product, which includes segregation, and were compared with the route's top over the guest in the perfect crystal. The median of three of our higher-energy boundaries stood for a polycrystal. Each was taken in its easiest direction, though a real polycrystal needs the harder ones too."], "members": [{"member": "Cu (fcc)", "r²SCAN": 1.17, "PBEsol": 1.08, "RPBE": 0.77}, {"member": "Mo (bcc)", "r²SCAN": 2.54, "PBEsol": 2.46, "RPBE": 2.3}], "agreement": {"margin": 0.05, "all methods": {"on_each_member's_sign": {"agree": 2, "disagree": 0}, "on_each_pair's_order": {"agree": 1, "disagree": 0}}, "PBEsol against r²SCAN": {"on_each_member's_sign": {"agree": 2, "disagree": 0}, "on_each_pair's_order": {"agree": 1, "disagree": 0}, "mean_difference": -0.085, "mean_absolute_difference_as_percent_of_the_mean_size": 4.6, "mean_absolute_difference_in_changes_between_members_as_percent_of_their_mean_size": 0.7}, "RPBE against r²SCAN": {"on_each_member's_sign": {"agree": 2, "disagree": 0}, "on_each_pair's_order": {"agree": 1, "disagree": 0}, "mean_difference": -0.32, "mean_absolute_difference_as_percent_of_the_mean_size": 17.3, "mean_absolute_difference_in_changes_between_members_as_percent_of_their_mean_size": 11.7}}}, {"quantity": "segregation energy of the lowest state, in eV (negative where it's bound)", "methods_and_checks": ["r²SCAN forms and saddles in the DFT code, from a learned potential's search, with the other methods as single points on those structures, scaled to their own lattices. They're at 0 K, with one defect in a small periodic cell. Each activation energy counts from the lowest state in its own cell, so a boundary that binds the mover can have a higher one than the crystal and still carry more. H, B, C, N and O were made to travel only as interstitials. This sort missed its lab check, of activation energies in metals. Differences between guests in one metal were off by 0.41 eV, or 148% of their measured size. Differences between metals' self-diffusion were off by 0.50 eV, or 54% of their measured size. Most guests' measurements are of the triple product, which includes segregation, and were compared with the route's top over the guest in the perfect crystal. The median of three of our higher-energy boundaries stood for a polycrystal. Each was taken in its easiest direction, though a real polycrystal needs the harder ones too."], "members": [{"member": "Cu (fcc)", "r²SCAN": -0.27, "PBEsol": -0.18, "RPBE": -0.01}, {"member": "Mo (bcc)", "r²SCAN": -0.9, "PBEsol": -0.82, "RPBE": -0.81}], "agreement": {"margin": 0.05, "all methods": {"on_each_member's_sign": {"agree": 1, "disagree": 0, "too_close_to_tell": 1}, "on_each_pair's_order": {"agree": 1, "disagree": 0}}, "PBEsol against r²SCAN": {"on_each_member's_sign": {"agree": 2, "disagree": 0}, "on_each_pair's_order": {"agree": 1, "disagree": 0}, "mean_difference": 0.085, "mean_absolute_difference_as_percent_of_the_mean_size": 14.5, "mean_absolute_difference_in_changes_between_members_as_percent_of_their_mean_size": 1.6}, "RPBE against r²SCAN": {"on_each_member's_sign": {"agree": 1, "disagree": 0, "too_close_to_tell": 1}, "on_each_pair's_order": {"agree": 1, "disagree": 0}, "mean_difference": 0.175, "mean_absolute_difference_as_percent_of_the_mean_size": 29.9, "mean_absolute_difference_in_changes_between_members_as_percent_of_their_mean_size": 27.0}}}, {"quantity": "activation energy in the easiest direction less the perfect crystal's, in eV", "methods_and_checks": ["r²SCAN forms and saddles in the DFT code, from a learned potential's search, with the other methods as single points on those structures, scaled to their own lattices. They're at 0 K, with one defect in a small periodic cell. Each activation energy counts from the lowest state in its own cell, so a boundary that binds the mover can have a higher one than the crystal and still carry more. H, B, C, N and O were made to travel only as interstitials. This sort missed its lab check, of activation energies in metals. Differences between guests in one metal were off by 0.41 eV, or 148% of their measured size. Differences between metals' self-diffusion were off by 0.50 eV, or 54% of their measured size. Most guests' measurements are of the triple product, which includes segregation, and were compared with the route's top over the guest in the perfect crystal. The median of three of our higher-energy boundaries stood for a polycrystal. Each was taken in its easiest direction, though a real polycrystal needs the harder ones too."], "members": [{"member": "Cu (fcc)", "r²SCAN": -1.23, "PBEsol": -1.48, "RPBE": -1.43}, {"member": "Mo (bcc)", "r²SCAN": -1.39, "PBEsol": -1.3, "RPBE": -1.19}], "agreement": {"margin": 0.05, "all methods": {"on_each_member's_sign": {"agree": 2, "disagree": 0}, "on_each_pair's_order": {"agree": 0, "disagree": 1}}, "PBEsol against r²SCAN": {"on_each_member's_sign": {"agree": 2, "disagree": 0}, "on_each_pair's_order": {"agree": 0, "disagree": 1}, "mean_difference": -0.08, "mean_absolute_difference_as_percent_of_the_mean_size": 13.0, "mean_absolute_difference_in_changes_between_members_as_percent_of_their_mean_size": 212.5}, "RPBE against r²SCAN": {"on_each_member's_sign": {"agree": 2, "disagree": 0}, "on_each_pair's_order": {"agree": 0, "disagree": 1}, "mean_difference": 0.0, "mean_absolute_difference_as_percent_of_the_mean_size": 15.3, "mean_absolute_difference_in_changes_between_members_as_percent_of_their_mean_size": 250.0}}}, {"quantity": "activation energy of that mover's dilute flux in the easiest direction less the perfect crystal's, in eV (with the segregation energy counted)", "methods_and_checks": ["r²SCAN forms and saddles in the DFT code, from a learned potential's search, with the other methods as single points on those structures, scaled to their own lattices. They're at 0 K, with one defect in a small periodic cell. Each activation energy counts from the lowest state in its own cell, so a boundary that binds the mover can have a higher one than the crystal and still carry more. H, B, C, N and O were made to travel only as interstitials. This sort missed its lab check, of activation energies in metals. Differences between guests in one metal were off by 0.41 eV, or 148% of their measured size. Differences between metals' self-diffusion were off by 0.50 eV, or 54% of their measured size. Most guests' measurements are of the triple product, which includes segregation, and were compared with the route's top over the guest in the perfect crystal. The median of three of our higher-energy boundaries stood for a polycrystal. Each was taken in its easiest direction, though a real polycrystal needs the harder ones too."], "members": [{"member": "Cu (fcc)", "r²SCAN": -1.5, "PBEsol": -1.66, "RPBE": -1.44}, {"member": "Mo (bcc)", "r²SCAN": -2.29, "PBEsol": -2.12, "RPBE": -2.01}], "agreement": {"margin": 0.05, "all methods": {"on_each_member's_sign": {"agree": 2, "disagree": 0}, "on_each_pair's_order": {"agree": 1, "disagree": 0}}, "PBEsol against r²SCAN": {"on_each_member's_sign": {"agree": 2, "disagree": 0}, "on_each_pair's_order": {"agree": 1, "disagree": 0}, "mean_difference": 0.005, "mean_absolute_difference_as_percent_of_the_mean_size": 8.7, "mean_absolute_difference_in_changes_between_members_as_percent_of_their_mean_size": 41.8}, "RPBE against r²SCAN": {"on_each_member's_sign": {"agree": 2, "disagree": 0}, "on_each_pair's_order": {"agree": 1, "disagree": 0}, "mean_difference": 0.17, "mean_absolute_difference_as_percent_of_the_mean_size": 9.0, "mean_absolute_difference_in_changes_between_members_as_percent_of_their_mean_size": 27.8}}}]}